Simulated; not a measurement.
{"film": "amorphous In–Ga–Sn–Zn oxide (In:Ga:Sn:Zn = 2:1:1:2)", "defect": "one H in an oxygen vacancy", "series": "Single H atoms in oxygen vacancies in amorphous In–Ga–Sn–Zn oxide (In:Ga:Sn:Zn = 2:1:1:2), from site to site", "method": "Plane-wave PAW DFT in our DFT code, at the one k-point (¼, ¼, ¼) and at the film's own fixed lattice. r²SCAN found the structures, with the middle of a smooth cutoff at 330 eV in the searches and then at 540 eV. HSE06, DD-PBE0 and HISS are single points at those structures, at 510 eV. DD-PBE0 has 1/ε∞ = 0.259 of exact exchange, by the film's calculated ε∞, and HISS is a double range-separated hybrid. An even number of electrons was relaxed without spin, and then tested for a lower magnetic state in r²SCAN, but in the hybrids only at saddles with a narrow gap. \"HSE06, relaxed\" is no single point, but has each structure converged again in HSE06. At each charge DFT relaxed starting structures about the site, and for a full shell that stayed there a learned potential proposed more. The lowest form at the site was taken, which needn't be the lowest in the cell. Where hops were searched, it then settled, step by step, into any lower minimum that it reaches with its electrons kept, either over less than 0.2 eV or, if that minimum is no hop away, by a way no higher than its lowest hop. Values are for the settled form unless they say otherwise. Only forms with the H on metal were searched, and a hydroxyl beside trapped electrons may lie lower, as one did by 1.1 eV in r²SCAN in a cell of amorphous SnO₂. Further electrons count as the defect's if a metal within 4.2 Å of the H has a good share of them, so their trap may be a new bond beside it. Some starts at −1 moved metals, an O or the H by 1 to 3 Å to make room for one, and how fast such a form arises is unknown. The learned potential followed up only the first round of those starts, and only where that gave a new or lower form. A hop moves an O or H by over 1.5 Å to another site, or changes what an H is bonded to. It keeps any trapped electrons at every minimum and saddle on its way, and in r²SCAN has a barrier back of at least 0.15 eV. Its barrier is r²SCAN's highest saddle over the start, with no zero-point energy or correction for images. Where it has several, those within 0.1 eV of that one were tested too, and some lower ones, as where its prefactor is large. Its rate adds the waiting time over any of them that lengthens the wait by a quarter or more in some method. An untested one may still be the slowest. A rate is along that one way, and counts no time in any minimum but the start. A hop's end may fall further. A single hop may be undone, so these aren't the activation energies of diffusion. Climbing-image nudged elastic bands (NEBs) ran towards the likeliest neighbouring minima. A saddle was sought at each hump, and any that converged was relaxed down both sides, until saddles, or NEBs with no hump, joined the two ends, or a few rounds had run. The lowest hops found are given, with each sort of end in turn. Rates are from harmonic transition-state theory with quantum modes and no thermal expansion, times Skodje and Truhlar's tunnelling factor for a parabolic barrier. A prefactor is one saddle's rate divided by exp(−barrier/kT), so it includes the zero-point energy, which the barrier leaves out. Every method's rate has r²SCAN's prefactor, in which any other mode within 15 cm⁻¹ of zero counts as 15. The modes are the whole cell's, at the lower cutoff. Structures and charges are r²SCAN's. A metal counts as bonded to O and to H within 2.65 and 2.45 Å for In, 2.35 and 2.2 Å for Ga, 2.6 and 2.35 Å for Sn and 2.5 and 2.25 Å for Zn. A bond to O is broken or made if it passes that by 0.15 Å on both sides. Coordinates are in Å from the O, the vacant site, the H or the middle of two H.", "film's_making": "The film is modelled by 6 cubic and periodic cells of 145 atoms, with no surface and no hydrogen of their own. They're fully oxidised (In at +3, Ga at +3, Sn at +4, Zn at +2), so no cation dopes them, and they have no carriers. A learned potential cooled each from a melt, at 30 K/ps from 1,900 to 700 K, at no pressure. Its cations began mixed at random, and cells so small can't show whether they would separate. 1 more of this film's cells was dropped for beginning to crystallise. r²SCAN relaxed the cells to zero pressure, though a cube keeps a shear stress, mostly of 1 to 2 GPa, and aged them: it put a vacancy (neutral, and +2) or a proton at each O, or a hydride beside each metal atom, relaxed, undid that and relaxed again, and kept forms that were over 0.04 eV lower with no O–O or metal–metal bond. A wider search can still find lower ones. A sputtered or ALD film isn't made so, and its structure may differ.", "known_errors": "A random sample of defects was repeated, across some tens of amorphous oxides of In or Sn with various other cations. At the same structures, 55 r²SCAN barriers differed in VASP by 0.04 eV (root mean square; 5% of their mean). Against the RPA at the same structures, 227 barriers differed by 14% of their mean in r²SCAN, 8% in HSE06, 7% in DD-PBE0 and 18% in HISS (root mean squares). On average r²SCAN's were 7% lower, and HISS's 7% higher. The following tests are of the same methods in amorphous In–Ga–Zn oxides, and not in this film. At 34 sites r²SCAN's search was repeated with twice the effort and another seed. Of their 50 lowest barriers, 37 stayed within 0.05 eV. The rest moved by a median of 24%, and three several-fold, mostly as the defect began in another form. At the full cutoff and with opposite finite differences, 12 hops' r²SCAN prefactors moved by 0.08 of a decade (root mean square; 20%), but the harmonic approximation itself wasn't tested. Converged again in cells eight times as large, in r²SCAN at the lower cutoff, 61 barriers moved by 0.10 eV (root mean square; 12% of their mean), and most where the defect rearranges the film widely. Nine more had saddles whose filled level lay over r²SCAN's conduction edge or within 0.3 eV of it, and at least four of those ionised. Even with their electrons kept at the defect, the nine fell by 25% on average (17% in HSE06 at those structures), and two by over 75%.", "lab_check": "Nothing that this method gives for defects in this film has been checked against measurements. Against six measured amorphous oxides with Sn or Mg, HSE06's gaps were on average 31% too narrow, and HISS's and DD-PBE0's 12 and 15% off (root mean squares). What follows is of the same method in oxides of In, Ga and Zn alone. We found no measured barrier or rate that is known to be this defect's, so these values are unchecked. Models of films' anneals and transistors' drift that were built on like calculations have missed their tests against measurements.", "cell": {"atoms": "In20 Ga10 Sn10 Zn20 O85", "side_Å": 12.21, "film's_density_g/cm³": 6.36}, "site": "cell 6, site 81 (In2GaZn), an O that was chosen at random, apart from its cell's others, but its defect then led to a lower form of the cell, in which it needn't be a typical one", "charges": [{"charge": "+1", "start": {"vacant_O_site_in_the_perfect_film": {"its_metals_(and_how_many_O_each_has)": "Ga at 1.92 Å (4 O), Zn at 1.94 Å (4 O), In at 2.35 Å (5 O), In at 2.55 Å (5 O)", "Bader_charge_e": -1.3, "electron's_potential_energy_over_the_mean_at_O_eV": -0.56}, "hydrogen_is": "H on metal", "hydrogen": [{"nearest_O_Å": 2.697, "its_metals": "Zn at 1.66 Å (3 O), Ga at 1.74 Å (4 O)", "Bader_charge_e": -0.47}]}, "search": "36 relaxations at neighbouring places, 23 NEBs and 24 saddles", "ionising": "It can give electrons to the conduction band, as it becomes a hydroxyl. In r²SCAN the lowest such way found has its top 1.66 eV over the start. That is only an upper bound, and has no rate, since the band lies well over its true edge at this k-point.", "hops": [{"hop": "from H on metal to a hydroxyl", "saddles_on_the_way": 1, "H_moves_Å": [3.79], "film's_change": {"furthest_move": "O by 1.00 Å", "move_over_0.5_Å": "6 O, 1 In, 1 Ga and 1 Zn", "bonds_broken": "4 In–O, 1 Ga–O and 1 Zn–O", "bonds_made": "2 In–O and 3 Zn–O"}, "saddle": {"its_unstable_mode_moves_most": "H", "hydrogen": [{"nearest_O_Å": 1.412, "next_O_Å": 2.61, "between_those_O_Å": 3.42, "nearest_O's_metals": "Ga at 1.88 Å (5 O), Zn at 2.05 Å (4 O), In at 2.31 Å (5 O), Zn at 2.34 Å (3 O)", "its_metals": "Zn at 1.65 Å (3 O), Ga at 1.94 Å (3 O)", "Bader_charge_e": -0.02}], "atoms_within_3.5_Å_of_the_moving_H_xyz": "H 0.00 0.00 0.00; O -0.52 -0.29 1.28; Zn 1.56 0.36 0.41; Ga 0.03 1.19 -1.53; In -2.28 0.85 0.33; O -1.79 0.98 -1.63; Ga -0.40 0.86 2.76; O -1.10 2.35 1.44; Zn -1.49 -2.08 1.57; O 1.84 2.18 0.95; O -2.88 -1.19 0.45; O 2.72 -0.47 1.54; O 0.36 3.02 -0.99; O 0.63 0.79 -3.22", "imaginary_wavenumber_cm⁻¹": 1247}, "end": {"hydrogen_is": "a hydroxyl", "hydrogen": [{"nearest_O_Å": 1.078, "next_O_Å": 1.35, "between_those_O_Å": 2.41, "nearest_O's_metals": "Ga at 1.86 Å (4 O), Zn at 2.07 Å (4 O), Zn at 2.13 Å (3 O)", "Bader_charge_e": 0.63}], "trapped_electrons": {"of_the_highest_filled_level": "Zn with 3 O has 18% (and gains 0.44 e), Ga with 3 O has 16% (and gains 0.71 e)", "closest_of_those_metals": "Zn–Ga at 2.41 Å, against 2.98 in the perfect film"}}, "end_over_the_start_eV": {"r²SCAN": 0.16, "HSE06": 0.26, "DD-PBE0": 0.28, "HISS": 0.55, "HSE06, relaxed": 0.24}, "barrier_eV": {"r²SCAN": 1.65, "HSE06": 1.85, "DD-PBE0": 1.87, "HISS": 2.18, "HSE06, relaxed": 1.84}, "barrier's_range_across_methods": {"eV": 0.54, "percent_of_their_mean": 29}, "zero-point_change_eV": -0.1, "rates": {"100 °C": {"prefactor_THz": 1400.0, "log10_of_the_rate_per_second": {"r²SCAN": -7.1, "HSE06": -9.8, "DD-PBE0": -10.2, "HISS": -14.4, "HSE06, relaxed": -9.7}, "range_in_decades": 7.3, "H's_rate_over_D's": 3.4}, "250 °C": {"prefactor_THz": 430.0, "log10_of_the_rate_per_second": {"r²SCAN": -1.2, "HSE06": -3.2, "DD-PBE0": -3.4, "HISS": -6.4, "HSE06, relaxed": -3.1}, "range_in_decades": 5.2, "H's_rate_over_D's": 2.0}, "400 °C": {"prefactor_THz": 290.0, "log10_of_the_rate_per_second": {"r²SCAN": 2.1, "HSE06": 0.6, "DD-PBE0": 0.4, "HISS": -1.9, "HSE06, relaxed": 0.7}, "range_in_decades": 4.0, "H's_rate_over_D's": 1.7}}}, {"hop": "from H on metal to a hydroxyl", "saddles_on_the_way": 1, "H_moves_Å": [2.66], "film's_change": {"furthest_move": "O by 0.95 Å", "move_over_0.5_Å": "5 O and 2 Zn", "bonds_broken": "2 In–O and 2 Zn–O", "bonds_made": "2 In–O and 3 Zn–O"}, "saddle": {"its_unstable_mode_moves_most": "H", "hydrogen": [{"nearest_O_Å": 1.47, "its_metals": "Zn at 1.64 Å (3 O), Ga at 1.81 Å (3 O), Zn at 2.23 Å (4 O)", "Bader_charge_e": -0.12}], "atoms_within_3.5_Å_of_the_moving_H_xyz": "H 0.00 0.00 0.00; O 0.47 0.88 1.08; Zn -0.19 -1.45 0.75; Ga -1.23 0.03 -1.33; Zn 1.28 1.77 -0.45; O -0.97 1.87 -0.79; Ga -0.95 2.22 1.19; O 1.31 -1.75 1.77; O -1.89 -1.54 1.62; O 1.67 1.28 -2.19; O -0.68 -0.41 -3.02; O -2.40 1.13 1.67; In 1.64 -0.62 -2.80; O -3.03 -0.31 -1.38; Zn 1.22 1.36 2.95", "imaginary_wavenumber_cm⁻¹": 1151}, "end": {"hydrogen_is": "a hydroxyl", "hydrogen": [{"nearest_O_Å": 1.0, "next_O_Å": 1.59, "between_those_O_Å": 2.58, "nearest_O's_metals": "Zn at 1.99 Å (4 O), Zn at 2.04 Å (6 O), Ga at 2.15 Å (5 O)", "Bader_charge_e": 0.62}], "trapped_electrons": {"of_the_highest_filled_level": "Zn with 2 O has 12% (and gains 0.56 e), Ga with 3 O has 9% (and gains 0.63 e)", "closest_of_those_metals": "Zn–Ga at 2.43 Å, against 2.98 in the perfect film"}}, "end_over_the_start_eV": {"r²SCAN": 0.03, "HSE06": 0.13, "DD-PBE0": 0.15, "HISS": 0.42, "HSE06, relaxed": 0.11}, "barrier_eV": {"r²SCAN": 1.69, "HSE06": 1.84, "DD-PBE0": 1.86, "HISS": 2.14, "HSE06, relaxed": 1.83}, "barrier's_range_across_methods": {"eV": 0.45, "percent_of_their_mean": 24}, "zero-point_change_eV": -0.09, "rates": {"100 °C": {"prefactor_THz": 900.0, "log10_of_the_rate_per_second": {"r²SCAN": -7.9, "HSE06": -9.9, "DD-PBE0": -10.2, "HISS": -13.9, "HSE06, relaxed": -9.7}, "range_in_decades": 6.0, "H's_rate_over_D's": 2.8}, "250 °C": {"prefactor_THz": 370.0, "log10_of_the_rate_per_second": {"r²SCAN": -1.7, "HSE06": -3.2, "DD-PBE0": -3.4, "HISS": -6.0, "HSE06, relaxed": -3.0}, "range_in_decades": 4.3, "H's_rate_over_D's": 1.9}, "400 °C": {"prefactor_THz": 270.0, "log10_of_the_rate_per_second": {"r²SCAN": 1.8, "HSE06": 0.7, "DD-PBE0": 0.5, "HISS": -1.6, "HSE06, relaxed": 0.8}, "range_in_decades": 3.3, "H's_rate_over_D's": 1.6}}}, {"hop": "H moves among the metals", "saddles_on_the_way": 1, "H_moves_Å": [3.64], "film's_change": {"furthest_move": "Zn by 0.76 Å", "move_over_0.5_Å": "1 Zn, 2 O and 1 Ga", "bonds_broken": "2 Zn–O", "bonds_made": "1 Ga–O and 1 Zn–O"}, "saddle": {"its_unstable_mode_moves_most": "H", "hydrogen": [{"nearest_O_Å": 2.482, "its_metals": "Zn at 1.63 Å (3 O), Zn at 2.18 Å (4 O)", "Bader_charge_e": -0.43}], "atoms_within_3.5_Å_of_the_moving_H_xyz": "H 0.00 0.00 0.00; Zn -0.81 1.38 -0.34; Zn 0.56 -2.05 0.49; O 1.39 0.69 -1.94; O 2.23 -0.96 0.69; Zn 1.52 1.86 0.82; O -1.03 -1.84 1.51; O -2.08 1.08 1.17; O 0.81 -1.85 -1.68; Ga 2.33 -0.71 -1.19; Zn -2.40 -0.77 1.03; In -0.37 -0.46 -2.75; O -1.56 1.06 -2.12; O 0.79 1.30 2.50; O 0.09 3.05 0.12; Zn 1.56 -0.39 2.79", "imaginary_wavenumber_cm⁻¹": 213}, "end": {"hydrogen_is": "H on metal", "hydrogen": [{"nearest_O_Å": 2.365, "its_metals": "Zn at 1.68 Å (3 O), Zn at 1.71 Å (3 O)", "Bader_charge_e": -0.41}]}, "end_over_the_start_eV": {"r²SCAN": 2.03, "HSE06": 2.01, "DD-PBE0": 2.0, "HISS": 2.0, "HSE06, relaxed": 1.97}, "barrier_eV": {"r²SCAN": 2.24, "HSE06": 2.21, "DD-PBE0": 2.21, "HISS": 2.21, "HSE06, relaxed": 2.18}, "barrier's_range_across_methods": {"eV": 0.06, "percent_of_their_mean": 3}, "zero-point_change_eV": -0.01, "rates": {"100 °C": {"prefactor_THz": 110.0, "log10_of_the_rate_per_second": {"r²SCAN": -16.3, "HSE06": -15.8, "DD-PBE0": -15.7, "HISS": -15.8, "HSE06, relaxed": -15.4}, "range_in_decades": 0.8, "H's_rate_over_D's": 1.4}, "250 °C": {"prefactor_THz": 110.0, "log10_of_the_rate_per_second": {"r²SCAN": -7.6, "HSE06": -7.2, "DD-PBE0": -7.2, "HISS": -7.2, "HSE06, relaxed": -7.0}, "range_in_decades": 0.6, "H's_rate_over_D's": 1.3}, "400 °C": {"prefactor_THz": 110.0, "log10_of_the_rate_per_second": {"r²SCAN": -2.8, "HSE06": -2.5, "DD-PBE0": -2.5, "HISS": -2.5, "HSE06, relaxed": -2.3}, "range_in_decades": 0.5, "H's_rate_over_D's": 1.3}}}]}], "note_on_the_runs": "A run of rough relaxations has up to four, with the time of all and the steps of the longest.", "run_times": ["rough r²SCAN relaxations of a search, in our DFT code, 27 runs (145 atoms): 394 to 2,154 s each on 4 vCPUs (AMD EPYC, Intel Xeon).", "rough r²SCAN bands, with their saddles and descents, in our DFT code, 48 runs (145 atoms): 122 to 3,838 s each on 4 vCPUs (AMD EPYC, Intel Xeon).", "r²SCAN saddle search and single point, in our DFT code, 4 runs (145 atoms): 180 to 548 s each on 8 vCPUs (AMD EPYC, Intel Xeon).", "single points in HSE06, DD-PBE0, HISS, with the search for lower states, in our DFT code, 6 runs (145 atoms): 40 to 58 s each on one H100.", "HSE06 saddle search and single point, in our DFT code, 3 runs (145 atoms): 32 to 43 s each on one H100.", "r²SCAN relaxation and single point, in our DFT code, 3 runs (145 atoms): 194 to 380 s each on 8 vCPUs (Intel Xeon).", "HSE06 relaxation and single point, in our DFT code, 3 runs (145 atoms): 24 to 26 s each on one H100.", "the whole cell's rough r²SCAN force constants, by finite differences, in our DFT code, 4 runs (145 atoms): 138 to 162 s each on one H100."]}